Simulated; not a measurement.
{"series": "Cu at the Σ5 (001) twist boundary of fcc metals", "what_changes": "the host", "about": "These values are gathered from the members' own records, and the series may have further members that aren't given here. A pair of members is compared in the methods that have both. The methods disagree on it if two put it in opposite orders, each by more than any stated margin, and it's otherwise too close to tell if one is within that margin. Signs are counted likewise. A percentage is null where the mean size is within the margin. Agreement between methods doesn't show that they're right.", "quantities": [{"quantity": "segregation energy, in eV: the guest's lowest form at the boundary less its lowest in the bulk, so negative where it's bound", "methods_and_checks": ["r²SCAN relaxations, from a learned potential's search, with the other methods as single points on those structures, scaled to their own lattices. They're at 0 K, with one guest in a small periodic cell. In our tests on 14 cases in metals, twice the area moved the lowest segregation energy by 0.04 eV on average (6% of the mean size, and at most 0.20 eV), and the change in the work of separation by 0.05 eV on average (5% of the mean size, and at most 0.39 eV). Harder searches on other potentials found a form over 0.05 eV lower, in the bulk or at the boundary, in none of 40 random cases, and on the faces in 1 of 40. This sort missed its lab check, of segregation energies in metals. Differences between guests' enthalpies in one metal were off by 0.43 eV, or 139% of their measured size. The median of three of our higher-energy boundaries stood for a polycrystal. Ours is the lowest site's energy at 0 K, while a measurement is made hot, and averages over many sites."], "members": [{"member": "Al", "r²SCAN": -0.28, "PBEsol": -0.29, "RPBE": -0.22}, {"member": "Rh", "r²SCAN": -0.21, "PBEsol": -0.24, "RPBE": -0.2}, {"member": "Ir", "r²SCAN": -0.27, "PBEsol": -0.26, "RPBE": -0.3}], "agreement": {"margin": 0.05, "all methods": {"on_each_member's_sign": {"agree": 3, "disagree": 0}, "on_each_pair's_order": {"agree": 0, "disagree": 0, "too_close_to_tell": 3}}, "PBEsol against r²SCAN": {"on_each_member's_sign": {"agree": 3, "disagree": 0}, "on_each_pair's_order": {"agree": 0, "disagree": 0, "too_close_to_tell": 3}, "mean_difference": -0.01, "mean_absolute_difference_as_percent_of_the_mean_size": 6.6, "mean_absolute_difference_in_changes_between_members_as_percent_of_their_mean_size": null}, "RPBE against r²SCAN": {"on_each_member's_sign": {"agree": 3, "disagree": 0}, "on_each_pair's_order": {"agree": 1, "disagree": 0, "too_close_to_tell": 2}, "mean_difference": 0.0133, "mean_absolute_difference_as_percent_of_the_mean_size": 13.2, "mean_absolute_difference_in_changes_between_members_as_percent_of_their_mean_size": null}}}, {"quantity": "change in the ideal work of separation, in eV for each guest, when the boundary is parted into two free faces, with the guest in its lowest form on or just under either face", "methods_and_checks": ["r²SCAN relaxations, from a learned potential's search, with the other methods as single points on those structures, scaled to their own lattices. They're at 0 K, with one guest in a small periodic cell. In our tests on 14 cases in metals, twice the area moved the lowest segregation energy by 0.04 eV on average (6% of the mean size, and at most 0.20 eV), and the change in the work of separation by 0.05 eV on average (5% of the mean size, and at most 0.39 eV). Harder searches on other potentials found a form over 0.05 eV lower, in the bulk or at the boundary, in none of 40 random cases, and on the faces in 1 of 40. This sort passed its lab check, of the sign of a guest's effect on cohesion in metals. Most of those measurements are loose, and the size of the change is unchecked."], "members": [{"member": "Al", "r²SCAN": 0.31, "PBEsol": 0.28, "RPBE": 0.21}, {"member": "Rh", "r²SCAN": -0.3, "PBEsol": -0.32, "RPBE": -0.3}, {"member": "Ir", "r²SCAN": -0.49, "PBEsol": -0.53, "RPBE": -0.51}], "agreement": {"margin": 0.05, "all methods": {"on_each_member's_sign": {"agree": 3, "disagree": 0}, "on_each_pair's_order": {"agree": 3, "disagree": 0}}, "PBEsol against r²SCAN": {"on_each_member's_sign": {"agree": 3, "disagree": 0}, "on_each_pair's_order": {"agree": 3, "disagree": 0}, "mean_difference": -0.03, "mean_absolute_difference_as_percent_of_the_mean_size": 8.2, "mean_absolute_difference_in_changes_between_members_as_percent_of_their_mean_size": 2.5}, "RPBE against r²SCAN": {"on_each_member's_sign": {"agree": 3, "disagree": 0}, "on_each_pair's_order": {"agree": 3, "disagree": 0}, "mean_difference": -0.04, "mean_absolute_difference_as_percent_of_the_mean_size": 10.9, "mean_absolute_difference_in_changes_between_members_as_percent_of_their_mean_size": 12.5}}}]}